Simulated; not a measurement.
{"material": "P6₃/mmc Dy(10-11) on Pmc2₁ InGaN₂(010) [wurtzite (10-10)]", "family": "metals on semiconductors and insulators", "design": {"substrate": "InGaN2", "film": "Dy", "fit": 1}, "method": "One abrupt interface between two stoichiometric slabs in vacuum, at 0 K, with the film strained to the substrate. Indices are on the axes of each space group's standard setting. Each crystal was relaxed beforehand in r²SCAN+rVV10 in VASP. The learned potential PET-MAD ranked its faces and endings, and with D3 chose the arrangement, and but for magnetic metals and some other magnets set the film's thinning and inner displacements and each slab's far face, which DFT holds as they are. r²SCAN+rVV10 in our DFT code (PAW, 480 eV, dipole correction) relaxed up to 6 Å on each side of the interface, and the same atoms of each slab alone, for up to three pairs of endings. The values are those of the pair with the highest work of separation less the cost of its two cuts, which is the potential's less what the bare slabs gain in DFT. Band edges are those of the unstrained bulk crystals in HSE06, plus any spin–orbit shift from r²SCAN in VASP, lined up by the atoms' potentials in each slab's middle, and followed to the interface along any field there.", "check_against_measurements": {"summary": "The barriers were compared with published measurements on 249 pairs, whatever face was measured and with a pair's two barriers related by its measured gap, and were 0.45 eV off for electrons and 0.53 for holes (root mean square), with the largest misses on wide gaps. Their differences between two substrates under one metal beat predicting none, though for electrons only narrowly without the gaps of over 5 eV, but those between two metals on one substrate didn't: they were 0.44 eV off against 0.38, though 70% of those measured at 0.2 eV or more had the right sign. The works were compared with those of 62 pairs, mostly from liquid drops on ceramics or glass and then raised by 28% (the median by which the solid metals' calculated surface energies exceed their liquids' measured surface tensions), and were 0.76 J/m² too high on average, most of all on nitrides, SiC and diamond, and their differences were worse than predicting none (1.04 against 0.54 J/m²). The dipole is unchecked. Where two metals' barriers were calculated to differ by 0.65 eV or more, the measured difference was typically a third of that, so a ranking of metals is the calculation's, and may not hold in real contacts. The 25 electron barriers that were calculated at 0.6 eV or less, with 1.5 eV or more for holes, were 0.5 eV too low on average. About a fifth of the library was added after this comparison: most of its magnets, ordered alloys and semimetals, every crystal of over 24 atoms, and those with Pr, Nd or a noble gas. Eleven electron barriers with those metals, seven of them Cr's, were then 0.77 eV off, or 0.43 without Cr on BN, which was 2.2 eV too low. Three more were stopped unfinished.", "properties": {"electron barrier": {"bar": "missed, with an error in a change of substrate of 0.63 eV, against a bar of 0.40 and 1.31 for predicting no change", "least_change_taken_as_resolved": "0.65 eV"}, "hole barrier": {"bar": "missed, with an error in a change of substrate of 0.80 eV, against a bar of 0.40 and 1.71 for predicting no change", "least_change_taken_as_resolved": "0.8 eV"}}, "failed": {"a barrier's change between two metals on one substrate": "an error of 0.44 eV, against a bar of 0.40 and 0.38 for predicting no change", "work of separation": "an error in a change of 1.04 J/m², against a bar of 0.45 and 0.54 for predicting no change"}}, "known_limit": "Against measurements of liquid metals on crystals with a gap, this method's works of separation did worse than predicting no change. They are those of ideal, clean faces, and can be many times the measured ones, above all on diamond, SiC and nitrides. Where our DFT code holds a lanthanide's 4f shell in the core, it uses pslibrary's PAW files with an added f projector. That projector was set by agreement with VASP, so a repeat in VASP isn't wholly independent.", "warnings": ["Under this face, InGaN₂'s ordered cell has planes with unlike shares of In and Ga, where a random alloy's are alike. So its bare levels and the values belong to this ordering and ending, and needn't be the alloy's.", "The 4f electrons of Dy are held in the core, as for a trivalent atom, by pslibrary's PAW files with an added f projector that was set by agreement with VASP.", "InGaN₂ is a small ordered cell, which stands for a crystal whose mixed atoms are usually disordered. Its gap and band edges may differ from a random one's by a few tenths of an eV.", "Nothing tests how far the two crystals would react in time, or whether this interface could be grown. Other faces, endings or oxygen contents can give very different values."], "caution": "Some of these results are doubtful; see the notes after them.", "substrate": {"formula": "InGaN2", "space_group": "Pmc2_1", "lattice_lengths_A": [3.341, 5.848, 5.45], "face": "(010)", "cells_in_the_ending": 1, "outer_planes_before_relaxing": "InN, GaN at 1.0 Å, GaN at 2.8 Å", "on_the_relaxed_bare_face": "each element's outermost atom lies at a depth of 0.0 Å for N, 0.2 Å for In and 0.8 Å for Ga", "hse06_gap_eV": 1.59, "r2scan_rvv10_gap_without_spin_orbit_coupling_eV": 0.82, "spin_orbit_coupling_included": true, "bare_ionisation_energy_eV": 5.82, "bare_electron_affinity_eV": 4.23}, "film": {"formula": "Dy", "space_group": "P6_3/mmc", "lattice_lengths_A": [3.62, 3.62, 5.563], "face": "(10-11)", "cells_in_the_ending": 1, "outer_planes_before_relaxing": "Dy, Dy at 0.5 Å, Dy at 2.7 Å", "note": "The lattice lengths are the unstrained crystal's, and the bare levels the strained film's.", "bare_work_function_eV": 3.23}, "fit": "3 cells of Dy(10-11) on 4 of InGaN₂(010), with [01-1-1] along [20-1], in 72.8 Å² and 158 atoms; the film is strained by +4.6% and +0.4% in the plane and −1.8% along its normal", "values": {"electron_barrier_eV": -0.35, "hole_barrier_eV": 1.94, "work_of_separation_J_per_m2": 3.2, "shortest_distance_across_A": 2.32, "interface_dipole_eV": -0.65}, "standard_errors": {"electron_barrier_eV": 0.35, "hole_barrier_eV": 0.35, "interface_dipole_eV": 0.35}, "definitions": {"electron_barrier_eV": "The substrate's conduction edge less the Fermi level.", "hole_barrier_eV": "The Fermi level less the substrate's valence edge.", "work_of_separation_J_per_m2": "The energy to part the interface into two relaxed slabs, with the film still strained.", "shortest_distance_across_A": "The shortest distance between an atom of the substrate and one of the film.", "interface_dipole_eV": "How far joining raises the film's levels against the substrate's, from where a common vacuum level puts them.", "standard_errors": "Rough allowances for tied endings, a field in a slab, charge in r²SCAN's bands or a semimetal's gap on the k-mesh. They aren't statistical, and leave out the method's own error."}, "search": ["the learned potential PET-MAD, with D3's dispersion, relaxed 32 placings of 2 pairs of endings, and has a work of separation of 3.05 J/m² for this one", "InGaN₂ ends, before relaxing and in one cell of its face, in InN, GaN at 1.0 Å, GaN at 2.8 Å", "Dy ends, before relaxing and in one cell of its face, in Dy, Dy at 0.5 Å, Dy at 2.7 Å", "InGaN₂'s indices are on its ordered cell's axes, and its (010) is the (10-10) face of its parent wurtzite", "the potential has no spin, and was given Y in place of Dy"], "other_endings": ["in the same DFT with InGaN₂ ending in GaN, InN at 1.0 Å, which ranks 0.28 J/m² behind: electron barrier −0.53 eV, hole barrier 2.13 eV, dipole −1.21 eV and work of separation 2.97 J/m², with a bare ionisation energy of 6.57 eV for InGaN₂ and Dy–N nearest across (its joined cell's furthest atom, of Dy, moved 0.58 Å; less sure, for charge in r²SCAN's own bands and a negative barrier)"], "bonding": "shortest distance across 2.32 Å (Dy–N, the film's atom first); contacts within 1.17 times their covalent radii and 0.7 Å of both atoms' shortest: Dy–N 12.4 per nm² at 2.32–3.02 Å, Dy–Ga 5.5 per nm² at 2.86–3.01 Å, Dy–In 6.9 per nm² at 3.00–3.32 Å", "structure": {"cell_A": [[6.682, 5.45, 0.0], [-6.682, 5.45, 0.0], [0.0, 0.0, 48.0]], "symbols": "In N Ga N N Ga N In In N Ga N N Ga N In In N Ga N N Ga N In In N Ga N N Ga N In In N Ga N N Ga N In In N Ga N N Ga N In In N Ga N N Ga N In In N Ga N N Ga N In In N Ga N N Ga N In In N Ga N N Ga N In In N Ga N N Ga N In In N Ga N N Ga N In In N Ga N N Ga N In In N Ga N N Ga N In In N Ga N N Ga N In In N Ga N N Ga N In Dy Dy Dy Dy Dy Dy Dy Dy Dy Dy Dy Dy Dy Dy Dy Dy Dy Dy Dy Dy Dy Dy Dy Dy Dy Dy Dy Dy Dy Dy", "substrate_atoms": 128, "positions_from_the_learned_potential_A": [[3.34, 5.25, 6.9], [3.34, 3.22, 6.67], [-1.67, 8.16, 7.51], [-1.67, 6.23, 7.71], [-1.67, 8.95, 9.36], [5.01, 5.43, 9.53], [-3.34, 6.02, 10.39], [3.34, 2.74, 10.43], [3.34, 5.45, 12.47], [3.34, 3.28, 12.53], [-1.67, 8.17, 13.44], [-1.67, 6.22, 13.54], [-1.67, 8.95, 15.22], [5.01, 5.44, 15.32], [-3.34, 6.0, 16.23], [-3.34, 8.17, 16.29], [3.34, 5.45, 18.32], [3.34, 3.28, 18.38], [-1.67, 8.17, 19.29], [-1.67, 6.22, 19.39], [-1.67, 8.95, 21.07], [5.01, 5.44, 21.17], [-3.34, 6.0, 22.08], [-3.34, 8.17, 22.14], [3.35, 5.45, 24.14], [3.35, 3.28, 24.23], [-1.65, 8.19, 25.12], [-1.67, 6.25, 25.21], [-1.6, 8.93, 26.9], [5.05, 5.4, 26.98], [-3.34, 5.94, 28.16], [3.38, 2.93, 28.09], [-0.0, 5.25, 6.9], [0.0, 3.22, 6.67], [1.67, 2.71, 7.51], [-5.01, 6.23, 7.71], [1.67, 3.5, 9.36], [1.67, 5.43, 9.53], [0.0, 0.57, 10.39], [0.0, 2.74, 10.43], [-0.0, 5.45, 12.47], [-0.0, 3.28, 12.53], [1.67, 2.72, 13.44], [-5.01, 6.22, 13.54], [1.67, 3.5, 15.22], [1.67, 5.44, 15.32], [-0.0, 0.55, 16.23], [-0.0, 2.72, 16.29], [-0.0, 5.45, 18.32], [-0.0, 3.28, 18.38], [1.67, 2.72, 19.29], [-5.01, 6.22, 19.39], [1.67, 3.5, 21.07], [1.67, 5.44, 21.17], [-0.0, 0.55, 22.08], [-0.0, 2.72, 22.14], [0.01, 5.43, 24.13], [-0.01, 3.26, 24.24], [1.68, 2.71, 25.11], [-5.01, 6.22, 25.28], [1.69, 3.54, 26.85], [1.67, 5.47, 26.95], [0.01, 0.59, 28.15], [0.02, 2.95, 28.08], [-0.0, 10.7, 6.9], [0.0, 8.67, 6.67], [1.67, 8.16, 7.51], [1.67, 6.23, 7.71], [1.67, 8.95, 9.36], [-5.01, 5.43, 9.53], [0.0, 6.02, 10.39], [0.0, 8.19, 10.43], [0.0, 10.9, 12.47], [-0.0, 8.73, 12.53], [1.67, 8.17, 13.44], [1.67, 6.22, 13.54], [1.67, 8.95, 15.22], [-5.01, 5.44, 15.32], [-0.0, 6.0, 16.23], [0.0, 8.17, 16.29], [0.0, 10.9, 18.32], [-0.0, 8.73, 18.38], [1.67, 8.17, 19.29], [1.67, 6.22, 19.39], [1.67, 8.95, 21.07], [-5.01, 5.44, 21.17], [-0.0, 6.0, 22.08], [0.0, 8.17, 22.14], [0.0, 0.01, 24.15], [0.0, 8.74, 24.22], [1.66, 8.19, 25.13], [1.67, 6.25, 25.22], [1.61, 8.95, 26.9], [-5.04, 5.43, 27.02], [0.01, 5.8, 28.14], [0.02, 8.25, 28.24], [-3.34, 5.25, 6.9], [-3.34, 3.22, 6.67], [-1.67, 2.71, 7.51], [5.01, 6.23, 7.71], [-1.67, 3.5, 9.36], [-1.67, 5.43, 9.53], [3.34, 6.02, 10.39], [-3.34, 2.74, 10.43], [-3.34, 5.45, 12.47], [-3.34, 3.28, 12.53], [-1.67, 2.72, 13.44], [5.01, 6.22, 13.54], [-1.67, 3.5, 15.22], [-1.67, 5.44, 15.32], [3.34, 6.0, 16.23], [3.34, 8.17, 16.29], [-3.34, 5.45, 18.32], [-3.34, 3.28, 18.38], [-1.67, 2.72, 19.29], [5.01, 6.22, 19.39], [-1.67, 3.5, 21.07], [-1.67, 5.44, 21.17], [3.34, 6.0, 22.08], [3.34, 8.17, 22.14], [-3.35, 5.44, 24.14], [-3.34, 3.27, 24.24], [-1.68, 2.72, 25.14], [5.01, 6.22, 25.27], [-1.71, 3.54, 26.89], [-1.66, 5.49, 26.92], [3.34, 5.9, 28.14], [-3.42, 2.88, 28.13], [1.37, 6.68, 41.33], [-2.24, 6.68, 40.92], [-0.19, 8.5, 38.78], [2.9, 3.05, 38.29], [-1.77, 6.68, 35.99], [1.3, 8.5, 35.53], [3.17, 3.06, 33.39], [-0.14, 6.57, 32.93], [1.81, 8.51, 30.97], [-1.81, 8.4, 30.8], [-5.31, 4.86, 41.33], [4.44, 4.87, 40.92], [-0.19, 1.23, 38.78], [2.9, 6.68, 38.29], [4.92, 4.87, 35.99], [1.3, 1.24, 35.53], [3.43, 6.54, 33.14], [-0.17, 10.38, 32.91], [-4.91, 6.43, 29.87], [4.96, 6.37, 29.74], [1.37, 3.05, 41.33], [-2.24, 3.05, 40.92], [-0.19, 4.87, 38.78], [-3.78, 4.87, 38.29], [-1.77, 3.05, 35.99], [1.3, 4.87, 35.53], [-3.24, 5.03, 33.12], [-0.28, 3.04, 32.57], [1.73, 5.09, 29.87], [-1.74, 5.02, 29.72]], "relaxed_positions_A": [[3.34, 5.25, 6.9], [3.34, 3.22, 6.67], [-1.67, 8.16, 7.51], [-1.67, 6.23, 7.71], [-1.67, 8.95, 9.36], [5.01, 5.43, 9.53], [-3.34, 6.02, 10.39], [3.34, 2.74, 10.43], [3.34, 5.45, 12.47], [3.34, 3.28, 12.53], [-1.67, 8.17, 13.44], [-1.67, 6.22, 13.54], [-1.67, 8.95, 15.22], [5.01, 5.44, 15.32], [-3.34, 6.0, 16.23], [-3.34, 8.17, 16.29], [3.34, 5.45, 18.32], [3.34, 3.28, 18.38], [-1.67, 8.17, 19.29], [-1.67, 6.22, 19.39], [-1.67, 8.95, 21.07], [5.01, 5.44, 21.17], [-3.34, 6.0, 22.08], [-3.34, 8.17, 22.14], [3.35, 5.44, 24.15], [3.34, 3.27, 24.23], [-1.66, 8.17, 25.13], [-1.67, 6.23, 25.22], [-1.58, 8.93, 26.88], [5.07, 5.4, 26.94], [-3.35, 5.96, 28.15], [3.42, 3.02, 28.15], [-0.0, 5.25, 6.9], [0.0, 3.22, 6.67], [1.67, 2.71, 7.51], [-5.01, 6.23, 7.71], [1.67, 3.5, 9.36], [1.67, 5.43, 9.53], [0.0, 0.57, 10.39], [0.0, 2.74, 10.43], [0.0, 5.45, 12.47], [0.0, 3.28, 12.53], [1.67, 2.72, 13.44], [-5.01, 6.22, 13.54], [1.67, 3.5, 15.22], [1.67, 5.44, 15.32], [0.0, 0.55, 16.23], [0.0, 2.72, 16.29], [0.0, 5.45, 18.32], [0.0, 3.28, 18.38], [1.67, 2.72, 19.29], [-5.01, 6.22, 19.39], [1.67, 3.5, 21.07], [1.67, 5.44, 21.17], [0.0, 0.55, 22.08], [0.0, 2.72, 22.14], [-0.01, 5.43, 24.15], [-0.01, 3.26, 24.25], [1.68, 2.7, 25.16], [-5.01, 6.21, 25.28], [1.69, 3.49, 26.89], [1.66, 5.42, 26.9], [0.01, 0.59, 28.1], [-0.01, 2.91, 28.12], [-0.0, 10.7, 6.9], [0.0, 8.67, 6.67], [1.67, 8.16, 7.51], [1.67, 6.23, 7.71], [1.67, 8.95, 9.36], [-5.01, 5.43, 9.53], [0.0, 6.02, 10.39], [0.0, 8.19, 10.43], [0.0, 10.9, 12.47], [0.0, 8.73, 12.53], [1.67, 8.17, 13.44], [1.67, 6.22, 13.54], [1.67, 8.95, 15.22], [-5.01, 5.44, 15.32], [0.0, 6.0, 16.23], [0.0, 8.17, 16.29], [0.0, 10.9, 18.32], [0.0, 8.73, 18.38], [1.67, 8.17, 19.29], [1.67, 6.22, 19.39], [1.67, 8.95, 21.07], [-5.01, 5.44, 21.17], [0.0, 6.0, 22.08], [0.0, 8.17, 22.14], [0.01, 0.0, 24.16], [-0.0, 8.74, 24.2], [1.65, 8.19, 25.13], [1.67, 6.24, 25.2], [1.62, 8.93, 26.88], [-5.01, 5.41, 27.04], [-0.0, 5.83, 28.05], [0.03, 8.23, 28.25], [-3.34, 5.25, 6.9], [-3.34, 3.22, 6.67], [-1.67, 2.71, 7.51], [5.01, 6.23, 7.71], [-1.67, 3.5, 9.36], [-1.67, 5.43, 9.53], [3.34, 6.02, 10.39], [-3.34, 2.74, 10.43], [-3.34, 5.45, 12.47], [-3.34, 3.28, 12.53], [-1.67, 2.72, 13.44], [5.01, 6.22, 13.54], [-1.67, 3.5, 15.22], [-1.67, 5.44, 15.32], [3.34, 6.0, 16.23], [3.34, 8.17, 16.29], [-3.34, 5.45, 18.32], [-3.34, 3.28, 18.38], [-1.67, 2.72, 19.29], [5.01, 6.22, 19.39], [-1.67, 3.5, 21.07], [-1.67, 5.44, 21.17], [3.34, 6.0, 22.08], [3.34, 8.17, 22.14], [-3.35, 5.44, 24.16], [-3.34, 3.27, 24.23], [-1.69, 2.74, 25.19], [5.02, 6.24, 25.24], [-1.74, 3.54, 26.97], [-1.68, 5.5, 26.97], [3.34, 5.87, 28.05], [-3.48, 2.72, 28.13], [1.45, 6.81, 41.13], [-2.17, 6.81, 40.72], [-0.11, 8.63, 38.58], [2.98, 3.18, 38.1], [-1.69, 6.81, 35.79], [1.38, 8.63, 35.34], [3.19, 3.27, 33.25], [0.04, 6.57, 32.88], [1.8, 8.71, 31.02], [-1.67, 8.07, 30.84], [-5.24, 4.99, 41.13], [4.52, 5.0, 40.72], [-0.11, 1.36, 38.58], [2.98, 6.82, 38.1], [4.99, 5.0, 35.79], [1.38, 1.37, 35.34], [3.52, 6.7, 33.03], [-0.26, 10.47, 32.84], [-4.85, 6.5, 29.84], [5.0, 6.08, 29.71], [1.45, 3.18, 41.13], [-2.17, 3.18, 40.72], [-0.11, 5.0, 38.58], [-3.71, 5.0, 38.1], [-1.69, 3.18, 35.79], [1.38, 5.0, 35.34], [-3.18, 5.23, 32.98], [-0.23, 3.11, 32.41], [1.49, 5.37, 29.76], [-1.95, 4.76, 29.72]], "largest_force_eV_per_A": 0.059}, "notes_on_the_results": {"warnings": ["The Fermi level has reached r²SCAN's own conduction band, whose carriers hold it back, so the barriers are less sure. The edges are read just behind the relaxed atoms.", "A negative barrier's size isn't reliable, since the edges were corrected after the charge had settled, and the k-mesh misses the band's extremum. It means that there is little or no barrier, and that the other is about the gap."]}, "run_times": ["structure search with the learned potential PET-MAD and D3 (158 atoms): 299 s on 16 vCPUs (AMD EPYC).", "r²SCAN+rVV10 potentials and edges of a bulk crystal in our DFT code (8 atoms): 4 s on 16 vCPUs (AMD EPYC).", "HSE06 band edges of a bulk crystal in our DFT code (8 atoms): 22 s on 16 vCPUs (AMD EPYC).", "r²SCAN+rVV10 relaxation of a slab in our DFT code, 5 runs (30 to 158 atoms): 47 to 579 s each on 16 vCPUs (AMD EPYC, Intel Xeon).", "r²SCAN+rVV10 single point of a slab in our DFT code, 5 runs (30 to 158 atoms): 47 to 622 s each on 16 vCPUs (AMD EPYC)."]}